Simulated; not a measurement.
{"series": "Wet etching by F⁻, with 3 further water molecules: MH with three M′H₃ groups, one of which leaves", "what_changes": "the elements M and M′", "about": "These values are gathered from the members' own records, and the series may have further members that aren't given here. A pair of members is compared in the methods that have both. The methods disagree on it if two put it in opposite orders, each by more than any stated margin, and it's otherwise too close to tell if one is within that margin. Signs are counted likewise. A percentage is null where the mean size is within the margin. Agreement between methods doesn't show that they're right.", "quantities": [{"quantity": "the free-energy barrier at 25 °C, in kJ/mol, as the largest rise from the separate reactants, their complex or an intermediate", "methods_and_checks": ["Each cluster is a free molecule, whose name gives the bond that breaks after a dash, or as atoms 1 and 2 of its SMILES, and one step's rate isn't a film's etch rate. The functionals' values are def2-TZVPD single points by PySCF 2.15.1, in SMD water unless another continuum is named, on B3LYP-D4's structures, which a learned potential proposed, and with B3LYP-D4's vibrations. Any CCSD(T) is Psi4 1.11's DLPNO, with MP2's correction to the basis limit and ωB97M-V's solvation. The separate reactants are the cluster alone, and the etchant with its waters, each at 1 mol/L but for water, which is pure. Every method's barrier is along the path whose top is the lowest found by ωB97M-V, though it may start from a minimum beside that path, and every method's highest free energy is on that same path, which needn't be the lowest by the other methods. These calculations missed their check against measurements. ωB97M-V's barriers are 13 kJ/mol (17%) off on average for molecules in water, and order 49 of 53 clearly different pairs rightly, but its differences are about as far off as the measured ones are large. Against films' etch rates it's 27 kJ/mol (30%) off for Si, Ge and their compounds, and 44 (54%) too low for metals' oxides. It orders only 24 of 35 clear pairs of films rightly, and wrongly makes nitride faster than silica in dilute HF, and Ge slower than Si in H₂O₂."], "members": [{"member": "SiH(SiH₃)₂–SiH₃", "note": "Associative.", "ωB97M-V": 109.8, "PBE0-D3(BJ)": 120.0, "r²SCAN-D4": 115.2, "LC-ωPBE-D3(BJ)": 131.1, "CCSD(T)": 126.1, "ωB97M-V in C-PCM": 103.0}, {"member": "SiH(GeH₃)₂–GeH₃", "note": "Associative.", "ωB97M-V": 93.3, "PBE0-D3(BJ)": 103.9, "r²SCAN-D4": 89.1, "LC-ωPBE-D3(BJ)": 112.6, "ωB97M-V in C-PCM": 84.4}, {"member": "GeH(SiH₃)₂–SiH₃", "note": "Direct.", "ωB97M-V": 173.5, "PBE0-D3(BJ)": 181.0, "r²SCAN-D4": 180.3, "LC-ωPBE-D3(BJ)": 193.1, "ωB97M-V in C-PCM": 175.6}, {"member": "GeH(GeH₃)₂–GeH₃", "note": "Direct.", "ωB97M-V": 159.7, "PBE0-D3(BJ)": 165.8, "r²SCAN-D4": 149.6, "LC-ωPBE-D3(BJ)": 174.2, "ωB97M-V in C-PCM": 154.7}], "agreement": {"margin": 4.0, "all methods": {"on_each_member's_sign": {"agree": 4, "disagree": 0}, "on_each_pair's_order": {"agree": 6, "disagree": 0}}, "PBE0-D3(BJ) against ωB97M-V": {"on_each_member's_sign": {"agree": 4, "disagree": 0}, "on_each_pair's_order": {"agree": 6, "disagree": 0}, "mean_difference": 8.6, "mean_absolute_difference_as_percent_of_the_mean_size": 6.4, "mean_absolute_difference_in_changes_between_members_as_percent_of_their_mean_size": 5.6}, "r²SCAN-D4 against ωB97M-V": {"on_each_member's_sign": {"agree": 4, "disagree": 0}, "on_each_pair's_order": {"agree": 6, "disagree": 0}, "mean_difference": -0.525, "mean_absolute_difference_as_percent_of_the_mean_size": 4.9, "mean_absolute_difference_in_changes_between_members_as_percent_of_their_mean_size": 20.8}, "LC-ωPBE-D3(BJ) against ωB97M-V": {"on_each_member's_sign": {"agree": 4, "disagree": 0}, "on_each_pair's_order": {"agree": 6, "disagree": 0}, "mean_difference": 18.7, "mean_absolute_difference_as_percent_of_the_mean_size": 13.9, "mean_absolute_difference_in_changes_between_members_as_percent_of_their_mean_size": 7.1}, "ωB97M-V in C-PCM against ωB97M-V": {"on_each_member's_sign": {"agree": 4, "disagree": 0}, "on_each_pair's_order": {"agree": 6, "disagree": 0}, "mean_difference": -4.65, "mean_absolute_difference_as_percent_of_the_mean_size": 4.3, "mean_absolute_difference_in_changes_between_members_as_percent_of_their_mean_size": 12.0}}}, {"quantity": "the path's highest free energy above the separate reactants at 25 °C, in kJ/mol", "methods_and_checks": ["Each cluster is a free molecule, whose name gives the bond that breaks after a dash, or as atoms 1 and 2 of its SMILES, and one step's rate isn't a film's etch rate. The functionals' values are def2-TZVPD single points by PySCF 2.15.1, in SMD water unless another continuum is named, on B3LYP-D4's structures, which a learned potential proposed, and with B3LYP-D4's vibrations. Any CCSD(T) is Psi4 1.11's DLPNO, with MP2's correction to the basis limit and ωB97M-V's solvation. The separate reactants are the cluster alone, and the etchant with its waters, each at 1 mol/L but for water, which is pure. Every method's barrier is along the path whose top is the lowest found by ωB97M-V, though it may start from a minimum beside that path, and every method's highest free energy is on that same path, which needn't be the lowest by the other methods. These calculations missed their check against measurements. ωB97M-V's barriers are 13 kJ/mol (17%) off on average for molecules in water, and order 49 of 53 clearly different pairs rightly, but its differences are about as far off as the measured ones are large. Against films' etch rates it's 27 kJ/mol (30%) off for Si, Ge and their compounds, and 44 (54%) too low for metals' oxides. It orders only 24 of 35 clear pairs of films rightly, and wrongly makes nitride faster than silica in dilute HF, and Ge slower than Si in H₂O₂."], "members": [{"member": "SiH(SiH₃)₂–SiH₃", "ωB97M-V": 109.8, "PBE0-D3(BJ)": 120.0, "r²SCAN-D4": 115.2, "LC-ωPBE-D3(BJ)": 131.1, "CCSD(T)": 126.1, "ωB97M-V in C-PCM": 103.0}, {"member": "SiH(GeH₃)₂–GeH₃", "ωB97M-V": 93.3, "PBE0-D3(BJ)": 103.9, "r²SCAN-D4": 89.1, "LC-ωPBE-D3(BJ)": 112.6, "ωB97M-V in C-PCM": 84.4}, {"member": "GeH(SiH₃)₂–SiH₃", "ωB97M-V": 173.5, "PBE0-D3(BJ)": 181.0, "r²SCAN-D4": 180.3, "LC-ωPBE-D3(BJ)": 193.1, "ωB97M-V in C-PCM": 175.6}, {"member": "GeH(GeH₃)₂–GeH₃", "ωB97M-V": 159.7, "PBE0-D3(BJ)": 165.8, "r²SCAN-D4": 149.6, "LC-ωPBE-D3(BJ)": 174.2, "ωB97M-V in C-PCM": 154.7}], "agreement": {"margin": 4.0, "all methods": {"on_each_member's_sign": {"agree": 4, "disagree": 0}, "on_each_pair's_order": {"agree": 6, "disagree": 0}}, "PBE0-D3(BJ) against ωB97M-V": {"on_each_member's_sign": {"agree": 4, "disagree": 0}, "on_each_pair's_order": {"agree": 6, "disagree": 0}, "mean_difference": 8.6, "mean_absolute_difference_as_percent_of_the_mean_size": 6.4, "mean_absolute_difference_in_changes_between_members_as_percent_of_their_mean_size": 5.6}, "r²SCAN-D4 against ωB97M-V": {"on_each_member's_sign": {"agree": 4, "disagree": 0}, "on_each_pair's_order": {"agree": 6, "disagree": 0}, "mean_difference": -0.525, "mean_absolute_difference_as_percent_of_the_mean_size": 4.9, "mean_absolute_difference_in_changes_between_members_as_percent_of_their_mean_size": 20.8}, "LC-ωPBE-D3(BJ) against ωB97M-V": {"on_each_member's_sign": {"agree": 4, "disagree": 0}, "on_each_pair's_order": {"agree": 6, "disagree": 0}, "mean_difference": 18.7, "mean_absolute_difference_as_percent_of_the_mean_size": 13.9, "mean_absolute_difference_in_changes_between_members_as_percent_of_their_mean_size": 7.1}, "ωB97M-V in C-PCM against ωB97M-V": {"on_each_member's_sign": {"agree": 4, "disagree": 0}, "on_each_pair's_order": {"agree": 6, "disagree": 0}, "mean_difference": -4.65, "mean_absolute_difference_as_percent_of_the_mean_size": 4.3, "mean_absolute_difference_in_changes_between_members_as_percent_of_their_mean_size": 12.0}}}]}